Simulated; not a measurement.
{"material": "amorphous Si₅₄Ta₃₉Mg₇ oxide", "family": "silicate, aluminate and oxynitride glasses", "design": {"Al": 0, "Mg": 7, "Sr": 0, "La": 0, "Y": 0, "Sc": 0, "Ta": 39, "Ti": 0, "nitrogen": 0}, "nominal_atomic_percent": {"Si": 17.28, "Ta": 12.48, "Mg": 2.24, "O": 68.0}, "method": "One small cell of this glass, which a learned potential quenched from the melt. r²SCAN in the DFT code relaxed the atoms without spin, in a cell whose volume the potential had set, and HSE06 was run on the result. A gap lies between a cell's highest filled and lowest empty levels at Γ, so tail and defect states count. The formation energy is from the elements' crystals and O₂ and N₂ molecules, with no correction. The quench is many orders of magnitude faster than any real melt's, and the glass has no hydrogen or pores, so a deposited film may be denser or lighter. This composition may crystallise or unmix when it is really melted.", "check_against_measurements": "None of these values has been checked against measurements.", "atoms_in_the_cell": {"Mg": 1, "O": 54, "Si": 14, "Ta": 10}, "shows_crystalline_order": false, "formation_energy_ev_per_atom": -2.943, "r2scan_gap_ev": 4.327, "hse06_gap_ev": 5.43, "relaxation": {"converged": true, "steps": 10, "energy_change_ev": -0.183, "largest_force_left_ev_per_angstrom": 0.042}, "structure_from_the_learned_potential": {"cubic_cell_side_angstrom": 10.695, "positions_angstrom": {"Mg": [[7.913, 7.573, 3.71]], "O": [[3.901, 8.478, 6.99], [3.036, 2.642, 6.26], [4.539, 4.772, 5.641], [2.683, 4.937, 7.492], [1.82, 8.078, 8.619], [2.822, 8.637, 2.87], [10.378, 3.653, 5.711], [1.606, 8.054, 0.616], [1.008, 1.999, 0.737], [5.935, 5.66, 7.705], [3.088, 0.473, 0.1], [9.717, 2.609, 7.935], [4.227, 4.337, 9.652], [3.013, 10.391, 5.752], [2.084, 3.019, 9.178], [5.349, 0.825, 5.558], [7.736, 9.478, 2.676], [0.266, 3.358, 3.158], [9.088, 7.779, 7.635], [7.765, 7.087, 1.769], [0.138, 9.76, 6.749], [0.959, 10.327, 1.965], [10.609, 0.687, 9.419], [4.568, 2.434, 0.979], [1.37, 7.825, 5.601], [5.526, 2.001, 9.296], [6.996, 8.94, 6.231], [8.527, 0.111, 7.787], [5.001, 9.069, 4.374], [2.064, 5.752, 9.915], [2.035, 4.529, 4.865], [9.361, 0.985, 2.632], [1.741, 1.36, 3.883], [7.6, 9.466, 10.22], [10.461, 7.018, 9.791], [5.921, 7.281, 10.351], [4.517, 2.366, 3.836], [6.676, 3.194, 5.071], [5.671, 0.081, 0.432], [6.909, 1.158, 3.415], [8.111, 1.545, 9.76], [8.702, 10.557, 4.927], [10.228, 5.285, 7.825], [6.999, 6.208, 4.768], [10.617, 5.836, 4.281], [6.436, 4.159, 10.646], [4.15, 0.146, 2.546], [2.197, 0.068, 8.239], [8.191, 5.965, 9.346], [5.68, 10.337, 8.034], [8.042, 4.356, 6.874], [9.427, 8.009, 4.972], [5.213, 8.506, 1.862], [0.389, 7.985, 3.022]], "Si": [[5.968, 1.916, 4.452], [5.18, 3.161, 10.342], [1.356, 7.236, 9.932], [9.581, 3.979, 7.074], [4.298, 9.231, 2.95], [8.198, 0.163, 3.421], [9.511, 6.55, 8.589], [0.209, 7.422, 4.539], [0.467, 4.317, 4.447], [3.078, 4.287, 6.066], [2.69, 4.536, 9.057], [9.3, 1.257, 8.69], [4.349, 0.806, 1.054], [1.416, 8.782, 2.065]], "Ta": [[1.733, 1.218, 9.666], [6.645, 0.33, 9.472], [6.376, 5.716, 9.511], [1.971, 9.133, 7.041], [3.28, 1.366, 4.921], [6.452, 4.936, 5.908], [6.901, 8.464, 1.005], [8.967, 9.352, 6.467], [0.47, 1.503, 2.417], [5.226, 9.57, 6.257]]}}, "structure_relaxed_by_dft": {"cubic_cell_side_angstrom": 10.695, "positions_angstrom": {"Mg": [[7.943, 7.527, 3.68]], "O": [[3.921, 8.477, 6.984], [2.996, 2.631, 6.281], [4.536, 4.756, 5.653], [2.683, 4.922, 7.505], [1.78, 8.071, 8.585], [2.817, 8.622, 2.882], [10.378, 3.683, 5.72], [1.628, 8.087, 0.597], [0.937, 1.994, 0.729], [5.916, 5.676, 7.734], [3.05, 0.483, 0.089], [9.688, 2.637, 7.93], [4.205, 4.297, 9.67], [2.966, 10.41, 5.765], [2.03, 3.025, 9.179], [5.314, 0.832, 5.571], [7.719, 9.473, 2.669], [0.253, 3.331, 3.191], [9.128, 7.797, 7.648], [7.816, 7.125, 1.709], [0.123, 9.756, 6.746], [0.969, 10.331, 1.998], [10.6, 0.681, 9.38], [4.594, 2.395, 0.985], [1.382, 7.864, 5.578], [5.555, 1.971, 9.332], [6.992, 8.881, 6.244], [8.484, 0.122, 7.787], [4.971, 9.127, 4.394], [2.077, 5.768, 9.911], [2.034, 4.529, 4.866], [9.352, 0.956, 2.608], [1.818, 1.394, 3.811], [7.617, 9.479, 10.228], [10.467, 7.026, 9.823], [5.929, 7.298, 10.331], [4.53, 2.372, 3.872], [6.689, 3.187, 5.128], [5.647, 10.691, 0.403], [6.909, 1.159, 3.439], [8.119, 1.547, 9.77], [8.687, 10.545, 4.926], [10.263, 5.299, 7.844], [6.97, 6.191, 4.77], [10.634, 5.844, 4.281], [6.425, 4.172, 10.637], [4.158, 0.112, 2.498], [2.185, 0.07, 8.236], [8.213, 5.975, 9.339], [5.694, 10.346, 8.019], [8.064, 4.455, 6.871], [9.445, 8.018, 4.965], [5.224, 8.407, 1.931], [0.383, 7.975, 2.989]], "Si": [[5.972, 1.921, 4.485], [5.195, 3.147, 10.359], [1.362, 7.25, 9.93], [9.588, 4.014, 7.082], [4.296, 9.215, 2.948], [8.185, 0.15, 3.413], [9.54, 6.564, 8.593], [0.223, 7.432, 4.513], [0.467, 4.323, 4.454], [3.07, 4.277, 6.07], [2.688, 4.529, 9.069], [9.277, 1.272, 8.677], [4.348, 0.773, 1.015], [1.429, 8.787, 2.065]], "Ta": [[1.704, 1.221, 9.647], [6.676, 0.312, 9.451], [6.41, 5.732, 9.515], [1.995, 9.134, 7.013], [3.274, 1.38, 4.931], [6.445, 4.938, 5.932], [6.876, 8.477, 1.006], [8.987, 9.35, 6.456], [0.455, 1.502, 2.413], [5.261, 9.568, 6.268]]}}, "run_times": ["a learned potential's quench at 7 K/ps in LAMMPS, 4 melts to a run, 4 runs (400 atoms): 3,526 to 3,594 s each on 4 vCPUs (AMD EPYC).", "a learned potential's quench of 6 small cells in LAMMPS (81 atoms): 170 s on 4 vCPUs (AMD EPYC).", "r²SCAN relaxation, 6 runs (79 to 81 atoms): 46 to 164 s each on 16 vCPUs (AMD EPYC, Intel Xeon).", "r²SCAN single point, 6 runs (79 to 81 atoms): 7 to 13 s each on 16 vCPUs (AMD EPYC).", "HSE06 single point, 6 runs (79 to 81 atoms): 20 to 25 s each on 16 vCPUs (AMD EPYC)."]}